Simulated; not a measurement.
{"formula": "Sr3Ag3Al8", "space_group": "Immm", "property": "plasma frequency and Fermi velocity", "method": {"name": "r²SCAN", "program": "The DFT code and BoltzTraP2 26.3.1", "known_error": "In our tests on 28 metals, its plasma frequencies missed the measured ones by 13% in the median and were mostly too high, most of all in the magnets Fe and FeSn, at 1.7 and 2.6 times the measured."}, "notes": ["BoltzTraP2 interpolated the bands from 335 irreducible k-points. The sums over the Fermi surface are at 300 K, without spin–orbit coupling. The plasma frequency is Drude's, unscreened. All electrons are taken to have one mean free path λ, which isn't calculated. Correlations that make electrons heavier are left out."], "structure": {"cell": {"a": 4.52, "b": 10.354, "c": 12.999}, "sites": [["Sr", "2a", 0, 0, 0], ["Sr", "4i", 0, 0, 0.3084], ["Ag", "2d", 0.5, 0, 0.5], ["Ag", "4h", 0, 0.2161, 0.5], ["Al", "8l", 0, 0.2796, 0.128], ["Al", "8l", 0, 0.3627, 0.3321]], "relaxed_in": "r²SCAN", "starting_structure": "a guess, made by putting other elements into a known structure and scaling its cell"}, "values": {"plasma_frequency_eV": 3.68, "rms_fermi_velocity_1e5_m_per_s": 5.92, "resistivity_times_mean_free_path_1e-16_ohm_m2": 22.3, "lowest_plasma_frequency_eV": 3.38, "highest_plasma_frequency_eV": 3.88, "resistivity_times_mean_free_path_along_best_axis_1e-16_ohm_m2": 19.8, "resistivity_times_mean_free_path_along_worst_axis_1e-16_ohm_m2": 25.6}, "ground_state": {"method": "r²SCAN", "program": "dft", "energy_above_hull_meV_per_atom": 53, "magnetic_order": "none"}, "notes_on_the_results": {"notes": ["The plasma frequency is 3.88 eV along a, 3.76 along c and 3.38 along b, with a root mean square of 3.68. On their own k-mesh, these sums have 0.32 states per eV and atom at the Fermi level.", "The resistivity times λ is 19.8 × 10⁻¹⁶ Ω m² along a, 22.1 along c and 25.6 along b, with a harmonic mean of 22.3."]}, "run_times": {"this_property": ["r²SCAN single point with band energies, 5 runs (14 atoms, 135 k-points): from 9 s (bands at 54 k-points) to 25 s (bands at 335 k-points) on 16 vCPUs (AMD EPYC), summing to 94 s.", "BoltzTraP2, band interpolation and Boltzmann transport, 3 runs (14 atoms, 5 bands): from 4 s (54 irreducible k-points) to 4 s (335 irreducible k-points) on 4 vCPUs (Intel Xeon), summing to 12 s.", "Together these used 26 vCPU-minutes."]}}